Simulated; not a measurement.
{"property": "cleavage", "host": "La2O3", "host_structure": "A-type", "plane": "(1 1 -2 0)", "series": ["The cleavage of A-type La2O3", "The cleavage of A-type crystals on (1 1 -2 0)"], "definition": "The work of separation is the energy to part the crystal at a cut, per unit area, and so is the sum of the two new faces' energies. The rigid one moves the two sides apart with no atom relaxed, and the traction is its slope with the opening. The cut is the one with the lowest relaxed work that was found in the plane's own cell, and the lowest work also counts any wider cell that was searched. Griffith's toughness is the stress intensity at which a sharp mode-I crack on this plane releases the lowest work, by anisotropic elasticity in plane strain. It is given as a range over the directions of the crack's front. It leaves out lattice trapping and plastic flow, so a ductile metal's real toughness is far higher. The z axis is the plane's normal, so a slab's upper face is (1 1 -2 0).", "method": "r²SCAN in VASP 6.6.1 (a patched build), on 40 atoms that are 15.7 Å thick, in a cell of 6.12 × 6.81 Å, with about 12.5 Å of vacuum once they're apart. The learned potential PET-MAD ranked 10 cuts of the plane's own cell, and searched the lowest for other forms, in 50 relaxations from shakes and bursts of heat. r²SCAN then relaxed the starts that are listed, and every value and structure here is DFT's. No atom was added or removed, and a reconstruction of a longer period would be missed. Forms in which N or O pairs as in a molecule were left out, where there was any other. Proposed forms in which a layer peels off were left out, since in a metastable crystal they begin another phase. So were clean faces on which the search's heat or hard shakes had put an atom on another element's site, or sunk one metal below another, which takes diffusion. The slab's middle, with 10 of its atoms, was held as in the crystal. The rest was relaxed on 8 k-points, and the energy is on 12 k-points, with Gaussian smearing of 0.07 eV and, where its faces differ, a dipole correction. A relaxation had that only if the slab has a gap and its two vacuum levels differ by over 1 eV. The closed cell has the same points in the plane, and its cut was opened by lengthening its third vector. All values are from plane waves to 600 eV and the PAW datasets La_GW and O_GW_new. Stresses were corrected for the basis's Pulay stress. Moments, parallel on each face, were tried on the atoms that lose bonds, in the rigid cut and in any low slab with a gap under 0.6 eV. A magnetic state is given if it's over 4 meV lower, so where moments are just setting in, a traction can be too high by a few per cent of the peak. PBEsol and r²SCAN+rVV10 repeated the key energies, and the traction at r²SCAN's peak, as single points on its structures, strained to their own lattices, but for r²SCAN+rVV10, which is on r²SCAN's. HSE06 repeated the relaxed work on the unstrained structures and 8 k-points, with r²SCAN's change to the finer mesh added. The other functionals had the starting moments of r²SCAN's magnetic states, and tried no others. Bader's charges are from critic2. Neighbours are listed out to 2.88 Å, or to 1.22 times the nearest one's distance if that is more, and gaps are those on the k-mesh. There is no spin–orbit coupling, zero-point motion or temperature.", "known_errors": "On the cases calculated so far, the main method missed its check against published measurements, most of them taken from abstracts or at second hand: Griffith's toughness was off by 31% (0.18 MPa√m) at the median of 37 measured planes of brittle crystals, and too low in 25, and the order was right in 92% of the pairs whose measurements differ by over 30%. The plane of lowest toughness was one that is seen to cleave most readily in 36 of 47 crystals. In a sample of planes, a finer k-mesh or a thicker slab moved the work by under 1%, but by 3% where a face reconstructs deeply. Single points in a second code, our DFT code, on the same structures gave most works within 2%, and all within about 4%. With dispersion a slab still attracts its images: twice the vacuum raised such functionals' works by up to 0.013 J/m², which is 3% of a layered crystal's. A harder search of the wider cells was then added wherever a wider form competes, except in metallic elements, but such a plane may have a still lower one. The traction is that of the cut of the lowest rigid work, and on the learned potential another cut's peak is over 10% lower in 4% of planes.", "doubts": ["Some of these results are doubtful; see the notes after them."], "rigid_work_of_separation_J_per_m2": {"r2SCAN": 3.03, "PBEsol": 2.89, "r2SCAN+rVV10": 3.4}, "relaxed_work_of_separation_J_per_m2": {"r2SCAN": 2.27, "PBEsol": 2.18, "r2SCAN+rVV10": 2.64, "HSE06": 2.12}, "agreement_on_the_relaxed_work": "The methods span 0.52 J/m², or 23% of their mean size.", "peak_traction_GPa": {"r2SCAN": 19.0, "PBEsol": 18.9, "r2SCAN+rVV10": 20.2}, "agreement_on_the_traction": "The methods span 1.3 GPa, or 7% of their mean size.", "opening_at_the_peak_r2SCAN_ang": 0.6, "cut": {"bonds_broken_in_the_cell": "4 La–O of 2.36 Å, 4 La–O of 2.73 Å", "outermost_atoms": "2 La + 3 O on both faces", "gap_between_its_atomic_planes_ang": 1.97, "bonds_broken_per_nm2": 19.2, "rigid_work_per_broken_bond_r2SCAN_eV": 0.99}, "perfect_crystal_r2SCAN": {"space_group": "P-3m1 (164)", "conventional_cell_to_which_the_indices_refer": {"a_ang": 3.933, "c_ang": 6.125, "gamma": 120.0}, "gap_eV": 4.23, "atoms": [{"element": "La", "neighbours_ang": "3 O at 2.365, 1 O at 2.449, 3 O at 2.726", "bader_charge_e": 2.09}, {"element": "O", "neighbours_ang": "6 La at 2.726, 6 O at 3.139", "bader_charge_e": -1.44}, {"element": "O", "neighbours_ang": "3 La at 2.365, 1 La at 2.449", "bader_charge_e": -1.37}]}, "rigid_opening_r2SCAN": {"columns": ["opening_ang", "energy_J_per_m2", "traction_GPa", "gap_eV"], "rows": ["0 | 0.0 | 0.0 | 4.26", "0.15 | 0.085 | 10.4 | 4.17", "0.3 | 0.288 | 16.0 | 4.04", "0.45 | 0.55 | 18.6 | 3.9", "0.6 | 0.834 | 19.0 | 3.75", "0.8 | 1.205 | 17.9 | 3.57", "1.05 | 1.618 | 15.1 | 3.41", "1.4 | 2.074 | 11.0 | 3.24", "1.9 | 2.502 | 6.43 | 2.8", "2.6 | 2.809 | 2.82 | 2.36", "3.6 | 2.97 | 0.81 | 2.12", "apart | 3.035 | – | 2.47"]}, "starts_on_the_coarser_mesh_r2SCAN": [{"start": "the rigid cut", "work_J_per_m2": 2.28}, {"start": "the potential's lowest", "work_J_per_m2": 2.27, "ended": "as the one given"}, {"start": "a shake of the best", "work_J_per_m2": 2.27}], "relaxed_slab_r2SCAN": {"slab_gap_eV": 3.25, "ionisation_energy_of_the_highest_filled_level_which_may_be_a_surface_state_eV": 4.11, "outermost_atoms_of_either_face": [{"element": "O", "depth_ang": 0.0, "moved_outwards_ang": 0.08, "moved_sideways_ang": 0.07, "neighbours_ang": "1 La at 2.264, 2 La at 2.382, 1 O at 2.747, 1 O at 2.865", "bader_charge_e": -1.36}, {"element": "O", "depth_ang": 0.05, "moved_outwards_ang": 0.03, "moved_sideways_ang": 0.07, "neighbours_ang": "1 La at 2.245, 1 La at 2.358, 1 La at 2.397, 1 O at 2.747, 1 O at 2.862", "bader_charge_e": -1.35}, {"element": "La", "depth_ang": 0.13, "moved_outwards_ang": -0.05, "moved_sideways_ang": 0.15, "neighbours_ang": "1 O at 2.225, 1 O at 2.245, 1 O at 2.264, 1 O at 2.662", "bader_charge_e": 2.01}, {"element": "La", "depth_ang": 0.22, "moved_outwards_ang": -0.14, "moved_sideways_ang": 0.08, "neighbours_ang": "1 O at 2.247, 1 O at 2.358, 1 O at 2.386, 1 O at 2.498, 1 O at 2.513", "bader_charge_e": 2.04}, {"element": "O", "depth_ang": 0.51, "moved_outwards_ang": -0.43, "moved_sideways_ang": 0.22, "neighbours_ang": "1 La at 2.364, 1 La at 2.385, 1 La at 2.498, 1 O at 2.826", "bader_charge_e": -1.4}], "structure": {"cell_ang": [[6.125, 0.0, 0.0], [0.0, 6.812, 0.0], [0.0, 0.0, 26.3]], "atoms_ang": ["La -1.555 4.606 6.389", "La -4.477 2.320 6.297", "O -0.132 6.639 6.677", "O -3.905 4.490 6.225", "O -2.217 2.324 6.172", "La -1.480 7.957 8.102", "La -4.666 5.670 8.167", "O -0.040 10.256 8.022", "O -3.958 8.027 8.157", "O -2.252 5.642 8.257", "La -1.538 11.348 10.216", "La -4.602 9.056 10.208", "O 0.030 13.621 10.217", "O -3.990 11.308 10.206", "O -2.149 9.080 10.180", "La -1.507 14.759 12.150", "La -4.616 12.488 12.150", "O 0.001 17.030 12.150", "O -3.956 14.759 12.150", "O -2.167 12.488 12.150", "La -1.507 18.165 14.117", "La -4.616 15.894 14.117", "O 0.001 20.436 14.117", "O -3.956 18.165 14.117", "O -2.167 15.894 14.117", "La -1.521 21.597 16.059", "La -4.585 19.305 16.050", "O -0.028 23.845 16.049", "O -3.974 21.573 16.087", "O -2.133 19.345 16.060", "La -1.457 24.983 18.100", "La -4.642 22.696 18.165", "O 0.042 27.209 18.244", "O -3.871 25.012 18.009", "O -2.165 22.627 18.110", "La -1.646 28.333 19.970", "La -4.568 26.047 19.878", "O 0.134 30.826 19.590", "O -3.906 28.329 20.095", "O -2.218 26.163 20.042"]}}, "notes_on_the_results": {"doubts": ["r²SCAN gave no result in the wider cells, so a reconstruction may have been missed. Its run crashed, or ran out of time or memory.", "A form in a wider cell had already reached a work about 12% lower, on the coarser mesh. So the relaxed work isn't this plane's lowest, and no toughness is given."]}, "run_times": ["r²SCAN relaxation of the crystal, in VASP (5 atoms): 415 s on 16 vCPUs (AMD EPYC).", "a search of cuts and their faces on the learned potential PET-MAD (40 atoms): 148 s on 16 vCPUs (Intel Xeon).", "r²SCAN relaxation of a slab, in VASP, 15 runs (40 to 80 atoms): 6,423 to 32,974 s each on 32 vCPUs (AMD EPYC, Intel Xeon).", "r²SCAN relaxation of a slab, from a shake, in VASP, 2 runs (40 to 80 atoms): 6,092 to 29,590 s each on 32 vCPUs (AMD EPYC, Intel Xeon).", "r²SCAN single point of the closed cell, in VASP, 2 runs (40 atoms): 456 to 1,058 s each on 32 vCPUs (AMD EPYC, Intel Xeon).", "r²SCAN single point of a slab, in VASP, 3 runs (40 atoms): 4,299 to 12,239 s each on 32 vCPUs (AMD EPYC, Intel Xeon).", "r²SCAN single point of a partly opened cut, in VASP, 10 runs (40 atoms): 591 to 3,838 s each on 32 vCPUs (AMD EPYC, Intel Xeon).", "PBEsol relaxation of the crystal, in VASP (5 atoms): 121 s on 16 vCPUs (AMD EPYC).", "PBEsol single point of the closed cell, in VASP (40 atoms): 648 s on 32 vCPUs (AMD EPYC).", "PBEsol single point of a slab, in VASP, 2 runs (40 atoms): 1,964 to 3,260 s each on 32 vCPUs (AMD EPYC).", "PBEsol single point of a partly opened cut, in VASP (40 atoms): 1,209 s on 32 vCPUs (Intel Xeon).", "r²SCAN+rVV10 single point of the closed cell, in VASP (40 atoms): 731 s on 32 vCPUs (AMD EPYC).", "r²SCAN+rVV10 single point of a slab, in VASP, 2 runs (40 atoms): 2,036 to 5,022 s each on 32 vCPUs (AMD EPYC).", "r²SCAN+rVV10 single point of a partly opened cut, in VASP (40 atoms): 1,264 s on 32 vCPUs (AMD EPYC).", "HSE06 single point of the closed cell, in VASP (40 atoms): 22,943 s on 32 vCPUs (AMD EPYC).", "HSE06 single point of a slab, in VASP (40 atoms): 28,277 s on 32 vCPUs (AMD EPYC).", "a search of faces in a wider cell on the learned potential PET-MAD, 6 runs (80 atoms): 1,713 to 7,293 s each on 16 vCPUs (AMD EPYC).", "a single point, in VASP, with no result as it passed its time limit: 36,004 s on 32 vCPUs (Intel Xeon).", "r²SCAN phonons and stiffness of the unstrained crystal, in VASP (20 atoms): 1,682 s on 32 vCPUs (AMD EPYC)."]}